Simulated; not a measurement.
{"series": "Single impacts of Ar at 25 eV on a rearranged form of bare β-Si₃N₄(0001), along the normal", "what_changes": "the aim", "about": "These values are gathered from the members' own records, and the series may have further members that aren't given here. A pair of members is compared in the methods that have both. The methods disagree on it if two put it in opposite orders, each by more than any stated margin, and it's otherwise too close to tell if one is within that margin. Signs are counted likewise. A percentage is null where the mean size is within the margin. Agreement between methods doesn't show that they're right.", "quantities": [{"quantity": "the share of its energy that the projectile takes away, in %", "methods_and_checks": ["Each value is from one trajectory of a neutral atom into a slab at rest, by Born–Oppenheimer dynamics in VASP in the functional that is named. It hasn't been checked against measurements. The periodic cells are small, which can change what leaves and the damage. Such cells were tested against much larger ones with Ar, on a learned potential. Where either cell lost an atom off its top, both lost as many in about 70%. The counts of broken bonds differed by 28% of their mean. Bonds are judged by distance."], "members": [{"member": "a point 0.1 Å from the highest Si atom", "note": "In r²SCAN: The Ar is reflected, and keeps 2.31 eV (9.2% of its energy). Nothing else leaves within 208 fs. No bond is left broken or new.", "r²SCAN": 9.2}, {"member": "a point 0.1 Å from the highest atom, which is N", "note": "In r²SCAN: The Ar is reflected, and keeps 1.33 eV (5.3% of its energy). Nothing else leaves within 534 fs. No bond is left broken or new.", "r²SCAN": 5.3}, {"member": "a point 0.1 Å from the middle of the widest gap between the top atoms", "note": "In r²SCAN: The Ar is reflected, and keeps 3.67 eV (14.7% of its energy). Nothing else leaves within 272 fs. No bond is left broken or new.", "r²SCAN": 14.7}, {"member": "point 1 of an evenly scattered sequence", "note": "In r²SCAN: The Ar is reflected, and keeps 4.25 eV (17.0% of its energy). Nothing else leaves within 208 fs. No bond is left broken or new.", "r²SCAN": 17.0}, {"member": "point 2 of an evenly scattered sequence", "note": "In r²SCAN: The Ar is reflected, and keeps 3.43 eV (13.7% of its energy). Nothing else leaves within 312 fs. No bond is left broken or new.", "r²SCAN": 13.7}]}, {"quantity": "the projectile's greatest depth beneath the host's highest atom, in Å", "methods_and_checks": ["Each value is from one trajectory of a neutral atom into a slab at rest, by Born–Oppenheimer dynamics in VASP in the functional that is named. It hasn't been checked against measurements."], "members": [{"member": "a point 0.1 Å from the highest Si atom", "r²SCAN": -0.59}, {"member": "a point 0.1 Å from the highest atom, which is N", "r²SCAN": -0.07}, {"member": "a point 0.1 Å from the middle of the widest gap between the top atoms", "r²SCAN": 1.0}, {"member": "point 1 of an evenly scattered sequence", "r²SCAN": 0.75}, {"member": "point 2 of an evenly scattered sequence", "r²SCAN": 1.06}]}, {"quantity": "the greatest kinetic energy of any of the slab's atoms, in eV", "methods_and_checks": ["Each value is from one trajectory of a neutral atom into a slab at rest, by Born–Oppenheimer dynamics in VASP in the functional that is named. It hasn't been checked against measurements."], "members": [{"member": "a point 0.1 Å from the highest Si atom", "r²SCAN": 8.73}, {"member": "a point 0.1 Å from the highest atom, which is N", "r²SCAN": 11.52}, {"member": "a point 0.1 Å from the middle of the widest gap between the top atoms", "r²SCAN": 9.48}, {"member": "point 1 of an evenly scattered sequence", "r²SCAN": 4.64}, {"member": "point 2 of an evenly scattered sequence", "r²SCAN": 5.03}]}, {"quantity": "the potential energy at the step with the greatest force on the projectile, in eV", "methods_and_checks": ["Single points in VASP on structures from one r²SCAN trajectory for each member, counted from the slab at rest and the projectile far away. All the methods share those structures, and what an impact leaves is partly chance, so their agreement doesn't make a jump between members a trend. No such energy has been checked against a measurement."], "members": [{"member": "a point 0.1 Å from the highest Si atom", "r²SCAN": 14.46, "r²SCAN+rVV10": 14.31, "PBEsol": 13.96, "RPBE": 15.19}, {"member": "a point 0.1 Å from the highest atom, which is N", "r²SCAN": 9.89, "r²SCAN+rVV10": 9.75, "PBEsol": 9.12, "RPBE": 10.05}, {"member": "a point 0.1 Å from the middle of the widest gap between the top atoms", "r²SCAN": 10.21, "r²SCAN+rVV10": 10.0, "PBEsol": 9.47, "RPBE": 10.57}, {"member": "point 1 of an evenly scattered sequence", "r²SCAN": 14.28, "r²SCAN+rVV10": 14.08, "PBEsol": 13.58, "RPBE": 15.0, "HSE06": 14.27}, {"member": "point 2 of an evenly scattered sequence", "r²SCAN": 8.88, "r²SCAN+rVV10": 8.74, "PBEsol": 8.3, "RPBE": 9.17}], "agreement": {"margin": 0.2, "all methods": {"on_each_member's_sign": {"agree": 5, "disagree": 0}, "on_each_pair's_order": {"agree": 9, "disagree": 0, "too_close_to_tell": 1}}, "r²SCAN+rVV10 against r²SCAN": {"on_each_member's_sign": {"agree": 5, "disagree": 0}, "on_each_pair's_order": {"agree": 9, "disagree": 0, "too_close_to_tell": 1}, "mean_difference": -0.168, "mean_absolute_difference_as_percent_of_the_mean_size": 1.5, "mean_absolute_difference_in_changes_between_members_as_percent_of_their_mean_size": 1.3}, "PBEsol against r²SCAN": {"on_each_member's_sign": {"agree": 5, "disagree": 0}, "on_each_pair's_order": {"agree": 9, "disagree": 0, "too_close_to_tell": 1}, "mean_difference": -0.658, "mean_absolute_difference_as_percent_of_the_mean_size": 5.7, "mean_absolute_difference_in_changes_between_members_as_percent_of_their_mean_size": 4.5}, "RPBE against r²SCAN": {"on_each_member's_sign": {"agree": 5, "disagree": 0}, "on_each_pair's_order": {"agree": 9, "disagree": 0, "too_close_to_tell": 1}, "mean_difference": 0.452, "mean_absolute_difference_as_percent_of_the_mean_size": 3.9, "mean_absolute_difference_in_changes_between_members_as_percent_of_their_mean_size": 10.1}}}]}